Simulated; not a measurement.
{"material": "P2/c InNbO₄(110) on Ia-3 In₂O₃(110)", "family": "junctions of semiconductors and insulators", "design": {"substrate": "In2O3", "film": "InNbO4", "fit": 1}, "method": "One abrupt interface between two stoichiometric slabs in vacuum, at 0 K, with the film strained to the substrate. Indices are on the axes of each space group's standard setting. Each crystal was relaxed beforehand in r²SCAN+rVV10 in VASP. The learned potential PET-MAD ranked its faces and endings, and with D3 chose the arrangement, and but for magnetic metals and some other magnets set the film's thinning and inner displacements and each slab's far face, which DFT holds as they are. r²SCAN+rVV10 in our DFT code (PAW, 480 eV, dipole correction) relaxed up to 6 Å on each side of the interface, and the same atoms of each slab alone, for up to three pairs of endings. The values are those of the pair with the highest work of separation less the cost of its two cuts, which is the potential's less what the bare slabs gain in DFT. Band edges are those of the unstrained bulk crystals in HSE06, plus any spin–orbit shift from r²SCAN in VASP, lined up by the atoms' potentials in each slab's middle, and followed to the interface along any field there.", "check_against_measurements": {"summary": "The valence offsets were compared with published measurements on 103 pairs, whatever face was measured, and the conduction offsets on 40, many of them derived from measured gaps. They were 0.91 and 0.93 eV off (root mean square). Half of the valence offsets were within 0.38 eV, but 19 missed by over 1 eV, and the worst by 3.9 eV. Sorted afterwards, those with a face that is said to be made neutral by a partly filled plane, or with a warning of a field, did no better than predicting no change, and those with a gap of over 6 eV were about 1.2 eV off. The work and the dipole are unchecked. About a fifth of the library was added after this comparison: most of its magnets, ordered alloys and semimetals, every crystal of over 24 atoms, and those with Pr, Nd or a noble gas.", "properties": {"valence offset": {"bar": "missed, with a mean error in a change of 0.92 eV, against a bar of 0.35 and 1.76 for predicting no change", "least_change_taken_as_resolved": "0.95 eV"}, "conduction offset": {"bar": "missed, with a mean error in a change of 0.70 eV, against a bar of 0.35 and 1.42 for predicting no change", "least_change_taken_as_resolved": "0.95 eV"}}}, "warnings": ["Only those faces of In₂O₃ that have small cells were tried, so it may have one of lower energy.", "Nothing tests how far the two crystals would react in time, or whether this interface could be grown. Other faces, endings or oxygen contents can give very different values."], "substrate": {"formula": "In2O3", "space_group": "Ia-3", "lattice_lengths_A": [10.15, 10.15, 10.15], "face": "(110)", "cells_in_the_ending": 1, "outer_planes_before_relaxing": "In₃O₃, InO₃ at 0.4 Å, InO₃ at 1.8 Å, In₃O₂ at 2.1 Å", "on_the_relaxed_bare_face": "each element's outermost atom lies at a depth of 0.0 Å for O and 0.2 Å for In", "hse06_gap_eV": 2.6, "r2scan_rvv10_gap_without_spin_orbit_coupling_eV": 1.61, "spin_orbit_coupling_included": true, "bare_ionisation_energy_eV": 7.11, "bare_electron_affinity_eV": 4.51}, "film": {"formula": "InNbO4", "space_group": "P2/c", "lattice_lengths_A": [4.849, 5.783, 5.146], "face": "(110)", "cells_in_the_ending": 1, "outer_planes_before_relaxing": "InNbO₂, O₂ at 0.8 Å, O₂ at 2.0 Å, InNbO₂ at 2.7 Å", "on_the_relaxed_bare_face": "each element's outermost atom lies at a depth of 0.0 Å for O, 0.7 Å for In and 0.8 Å for Nb", "note": "The lattice lengths are the unstrained crystal's, and the bare levels the strained film's.", "hse06_gap_eV": 4.87, "r2scan_rvv10_gap_without_spin_orbit_coupling_eV": 3.82, "spin_orbit_coupling_included": true, "bare_ionisation_energy_eV": 8.35, "bare_electron_affinity_eV": 3.48}, "fit": "2 cells of InNbO₄(110) on 1 of In₂O₃(110), with [1-11] along [1-1-1], in 72.9 Å² and 240 atoms; the film is strained by −1.3% and −5.0% in the plane and +3.9% along its normal", "values": {"valence_offset_eV": -0.14, "conduction_offset_eV": 2.12, "work_of_separation_J_per_m2": 2.31, "shortest_distance_across_A": 2.0, "interface_dipole_eV": 1.1, "alignment": "between types I and II, as the two valence edges are nearly level"}, "standard_errors": {"work_of_separation_J_per_m2": 0.01, "valence_offset_eV": 0.01, "conduction_offset_eV": 0.01, "interface_dipole_eV": 0.01, "shortest_distance_across_A": 0.01}, "definitions": {"valence_offset_eV": "The film's valence edge less the substrate's.", "conduction_offset_eV": "The film's conduction edge less the substrate's.", "work_of_separation_J_per_m2": "The energy to part the interface into two relaxed slabs, with the film still strained.", "shortest_distance_across_A": "The shortest distance between an atom of the substrate and one of the film.", "interface_dipole_eV": "How far joining raises the film's levels against the substrate's, from where a common vacuum level puts them.", "standard_errors": "Rough allowances for tied endings, a field in a slab, charge in r²SCAN's bands or a semimetal's gap on the k-mesh. They aren't statistical, and leave out the method's own error."}, "search": ["the learned potential PET-MAD, with D3's dispersion, relaxed 64 placings of 2 pairs of endings, and has a work of separation of 2.23 J/m² for this one", "In₂O₃ ends, before relaxing and in one cell of its face, in In₃O₃, InO₃ at 0.4 Å, InO₃ at 1.8 Å, In₃O₂ at 2.1 Å", "InNbO₄ ends, before relaxing and in one cell of its face, in InNbO₂, O₂ at 0.8 Å, O₂ at 2.0 Å, InNbO₂ at 2.7 Å"], "other_endings": ["in the same DFT with In₂O₃ ending in InO₃, In₃O₂ at 0.4 Å, O at 0.6 Å, In₃O₃ at 2.0 Å, which ranks 0.01 J/m² behind: valence offset −0.13 eV, conduction offset +2.14 eV, dipole +1.08 eV and work of separation 2.30 J/m², with a bare ionisation energy of 7.14 eV for In₂O₃ and Nb–O nearest across (its joined cell's furthest atom, of O, moved 0.75 Å)", "another pair of endings ties with the first, in this ranking or in the potential's alone, so its values could have come first"], "bonding": "shortest distance across 2.00 Å (Nb–O, the film's atom first); contacts within 1.17 times their covalent radii and 0.7 Å of both atoms' shortest: Nb–O 4.1 per nm² at 2.00–2.30 Å, O–In 8.2 per nm² at 2.10–2.31 Å, In–O 4.1 per nm² at 2.16–2.31 Å", "structure": {"cell_A": [[8.79, 0.0, 0.0], [-2.93, 8.288, 0.0], [0.0, 0.0, 53.76]], "symbols": "O O In O In In O In O O In O O O In In O O O In O O In O In In O In O O In O O O In In O O O In O O In O In In O In O O In O O O In In O O O In O O In O In In O In O O In O O O In In O O O In O O In O In In O In O O In O O O In In O O O In O O In O In In O In O O In O O O In In O O O In O O Nb In O O O O In Nb O O O O Nb In O O O O In Nb O O O O Nb In O O O O In Nb O O O O Nb In O O O O In Nb O O O O Nb In O O O O In Nb O O O O Nb In O O O O In Nb O O O O Nb In O O O O In Nb O O O O Nb In O O O O In Nb O O O O Nb In O O O O In Nb O O O O Nb In O O O O In Nb O O", "substrate_atoms": 120, "positions_from_the_learned_potential_A": [[5.24, 4.04, 6.77], [7.97, 2.08, 6.83], [1.26, 2.32, 7.07], [2.67, 6.65, 7.0], [1.46, 8.29, 7.18], [-1.46, 4.17, 7.19], [3.27, 1.74, 7.0], [4.65, 6.02, 7.36], [-2.01, 6.25, 7.3], [0.71, 4.32, 7.28], [4.57, 2.97, 8.51], [0.42, 7.23, 8.7], [0.98, 1.2, 8.79], [5.42, 0.96, 8.76], [7.53, 1.32, 8.85], [1.67, 5.47, 8.77], [4.9, 7.5, 9.0], [6.7, 3.36, 9.08], [3.73, 4.88, 9.0], [-1.68, 7.34, 9.09], [0.86, 4.14, 10.29], [3.62, 2.29, 10.35], [4.19, 0.14, 10.43], [6.53, 5.86, 10.6], [1.47, 2.06, 10.69], [4.38, 6.21, 10.66], [2.23, 6.55, 10.69], [-1.25, 4.0, 10.91], [8.11, 1.84, 10.92], [-0.83, 8.26, 10.98], [1.66, 5.04, 12.2], [5.01, 7.53, 12.27], [5.01, 0.75, 12.28], [3.89, 4.94, 12.34], [4.2, 2.83, 12.44], [-1.66, 6.97, 12.44], [6.29, 3.24, 12.54], [1.97, 2.9, 12.6], [-0.43, 5.16, 12.6], [7.13, 1.17, 12.68], [-0.69, 8.17, 13.91], [1.97, 6.18, 13.97], [4.2, 6.35, 13.99], [-0.43, 2.22, 14.17], [-1.47, 4.14, 14.23], [4.4, 0.0, 14.23], [6.29, 6.06, 14.3], [1.66, 1.93, 14.47], [3.89, 2.11, 14.49], [6.55, 0.11, 14.56], [-1.27, 7.11, 15.79], [6.29, 3.13, 15.86], [3.89, 5.39, 15.87], [-0.43, 5.05, 15.93], [1.66, 5.46, 16.03], [7.52, 1.31, 16.03], [1.97, 3.35, 16.13], [0.85, 7.53, 16.19], [0.85, 0.76, 16.19], [4.2, 3.25, 16.27], [3.78, 8.29, 17.5], [-2.24, 6.44, 17.56], [7.13, 4.28, 17.58], [3.62, 1.74, 17.76], [4.4, 6.22, 17.82], [1.47, 2.07, 17.82], [-0.69, 2.41, 17.88], [1.66, 8.15, 18.06], [2.24, 5.99, 18.08], [5.01, 4.15, 18.14], [7.52, 0.9, 19.37], [2.08, 3.39, 19.45], [-0.85, 4.9, 19.46], [0.96, 0.79, 19.52], [-1.66, 6.97, 19.62], [4.2, 2.83, 19.62], [0.43, 7.38, 19.72], [4.9, 7.04, 19.78], [5.43, 1.02, 19.78], [1.27, 5.32, 19.86], [5.17, 4.03, 21.09], [7.83, 2.04, 21.15], [1.27, 2.21, 21.17], [2.5, 6.37, 21.35], [4.4, 0.0, 21.41], [-1.47, 4.14, 21.41], [3.36, 1.92, 21.47], [4.59, 6.08, 21.65], [-1.97, 6.25, 21.67], [0.69, 4.26, 21.73], [4.59, 2.97, 22.96], [0.41, 7.29, 23.06], [0.99, 1.21, 23.04], [5.43, 0.92, 23.09], [7.52, 1.31, 23.18], [1.67, 5.45, 23.18], [4.9, 7.5, 23.31], [6.72, 3.39, 23.37], [3.79, 4.89, 23.34], [-1.67, 7.39, 23.44], [0.89, 4.11, 24.65], [3.62, 2.27, 24.75], [4.21, 0.13, 24.74], [6.53, 5.92, 24.92], [1.48, 2.08, 24.96], [4.39, 6.22, 24.98], [2.25, 6.55, 25.0], [-1.23, 4.03, 25.2], [8.14, 1.8, 25.21], [2.09, 0.04, 25.48], [1.72, 5.09, 26.52], [4.9, 7.39, 26.86], [5.12, 0.7, 26.56], [3.92, 4.86, 26.52], [4.27, 2.8, 26.79], [-1.72, 6.97, 26.81], [6.37, 3.18, 26.83], [1.93, 2.96, 26.98], [-0.35, 5.28, 26.81], [7.16, 1.1, 26.95], [2.75, 3.53, 46.94], [5.83, 2.09, 46.99], [4.41, 3.03, 46.18], [1.33, 4.85, 46.27], [2.12, 0.54, 45.8], [-0.28, 3.71, 45.65], [4.14, 2.19, 44.53], [2.18, 5.43, 44.42], [2.41, 1.14, 43.83], [-0.54, 3.15, 43.94], [0.57, 7.65, 43.61], [1.45, 2.92, 43.56], [0.05, 4.71, 42.76], [3.91, 4.17, 42.66], [2.06, 4.43, 42.37], [5.08, 2.4, 42.4], [-0.74, 2.14, 41.94], [3.24, 1.5, 41.77], [1.74, 3.75, 40.68], [5.68, 3.08, 40.5], [-0.11, 2.86, 40.06], [2.89, 0.81, 40.07], [1.04, 1.1, 39.79], [4.92, 0.56, 39.73], [3.49, 2.29, 38.85], [1.5, 5.89, 38.81], [5.52, 2.04, 38.52], [2.65, 4.13, 38.53], [-0.21, 8.05, 38.09], [0.81, 3.24, 37.91], [5.21, 1.35, 36.82], [3.29, 4.84, 36.64], [3.37, 0.47, 36.19], [0.5, 2.56, 36.21], [1.58, 6.99, 35.93], [2.53, 2.31, 35.87], [1.1, 4.05, 34.99], [4.97, 3.5, 34.95], [3.13, 3.79, 34.66], [6.12, 1.74, 34.67], [0.33, 1.52, 34.23], [4.28, 0.85, 34.05], [2.81, 3.07, 32.98], [6.77, 2.44, 32.78], [0.94, 2.19, 32.35], [3.94, 0.17, 32.35], [2.1, 0.42, 32.01], [0.12, 4.06, 32.08], [4.58, 1.65, 31.14], [2.57, 5.24, 31.18], [0.74, 5.54, 30.85], [3.7, 3.48, 30.91], [0.84, 7.4, 30.36], [1.84, 2.57, 30.33], [0.52, 4.69, 29.27], [4.16, 4.17, 28.99], [1.59, 8.18, 28.54], [1.56, 1.91, 28.64], [-0.27, 2.17, 28.2], [3.49, 1.62, 28.38], [5.68, 7.68, 46.94], [-0.03, 6.24, 46.99], [-1.45, 7.18, 46.18], [7.19, 0.71, 46.27], [5.05, 4.68, 45.8], [2.65, 7.86, 45.65], [-1.72, 6.33, 44.53], [8.04, 1.28, 44.42], [5.34, 5.29, 43.83], [2.39, 7.3, 43.94], [6.43, 3.51, 43.61], [4.38, 7.06, 43.56], [5.91, 0.56, 42.76], [0.98, 0.02, 42.66], [7.92, 0.28, 42.37], [-0.78, 6.54, 42.4], [2.19, 6.29, 41.94], [6.17, 5.65, 41.77], [4.67, 7.89, 40.68], [-0.18, 7.23, 40.5], [2.82, 7.01, 40.06], [5.82, 4.95, 40.07], [3.97, 5.24, 39.79], [-0.94, 4.7, 39.73], [6.42, 6.44, 38.85], [7.36, 1.75, 38.81], [-0.34, 6.18, 38.52], [5.58, 8.28, 38.53], [5.65, 3.91, 38.09], [3.74, 7.38, 37.91], [-0.65, 5.5, 36.82], [0.36, 0.69, 36.64], [6.3, 4.61, 36.19], [3.43, 6.7, 36.21], [7.44, 2.85, 35.93], [5.46, 6.45, 35.87], [4.03, 8.19, 34.99], [-0.89, 7.64, 34.95], [-2.73, 7.94, 34.66], [0.26, 5.88, 34.67], [3.26, 5.66, 34.23], [-1.58, 4.99, 34.05], [5.75, 7.27, 32.96], [0.91, 6.61, 32.81], [3.91, 6.4, 32.34], [6.9, 4.32, 32.35], [5.06, 4.63, 32.08], [3.04, 8.22, 32.0], [-1.3, 5.81, 31.14], [-0.35, 1.07, 31.06], [6.6, 1.43, 30.8], [-2.19, 7.59, 30.68], [6.74, 3.29, 30.36], [4.67, 6.77, 30.15], [6.34, 0.8, 29.08], [1.38, 0.01, 28.72], [-1.32, 4.04, 28.47], [4.36, 5.92, 28.48], [2.48, 6.39, 28.09], [6.28, 5.73, 28.31]], "relaxed_positions_A": [[5.24, 4.04, 6.77], [7.97, 2.08, 6.83], [1.26, 2.32, 7.07], [2.67, 6.65, 7.0], [1.46, 8.29, 7.18], [-1.46, 4.17, 7.19], [3.27, 1.74, 7.0], [4.65, 6.02, 7.36], [-2.01, 6.25, 7.3], [0.71, 4.32, 7.28], [4.57, 2.97, 8.51], [0.42, 7.23, 8.7], [0.98, 1.2, 8.79], [5.42, 0.96, 8.76], [7.53, 1.32, 8.85], [1.67, 5.47, 8.77], [4.9, 7.5, 9.0], [6.7, 3.36, 9.08], [3.73, 4.88, 9.0], [-1.68, 7.34, 9.09], [0.86, 4.14, 10.29], [3.62, 2.29, 10.35], [4.19, 0.14, 10.43], [6.53, 5.86, 10.6], [1.47, 2.06, 10.69], [4.38, 6.21, 10.66], [2.23, 6.55, 10.69], [-1.25, 4.0, 10.91], [8.11, 1.84, 10.92], [-0.83, 8.26, 10.98], [1.66, 5.04, 12.2], [5.01, 7.53, 12.27], [5.01, 0.75, 12.28], [3.89, 4.94, 12.34], [4.2, 2.83, 12.44], [-1.66, 6.97, 12.44], [6.29, 3.24, 12.54], [1.97, 2.9, 12.6], [-0.43, 5.16, 12.6], [7.13, 1.17, 12.68], [-0.69, 8.17, 13.91], [1.97, 6.18, 13.97], [4.2, 6.35, 13.99], [-0.43, 2.22, 14.17], [-1.47, 4.14, 14.23], [4.4, 0.0, 14.23], [6.29, 6.06, 14.3], [1.66, 1.93, 14.47], [3.89, 2.11, 14.49], [6.55, 0.11, 14.56], [-1.27, 7.11, 15.79], [6.29, 3.13, 15.86], [3.89, 5.39, 15.87], [-0.43, 5.05, 15.93], [1.66, 5.46, 16.03], [7.52, 1.31, 16.03], [1.97, 3.35, 16.13], [0.85, 7.53, 16.19], [0.85, 0.76, 16.19], [4.2, 3.25, 16.27], [3.78, 8.29, 17.5], [-2.24, 6.44, 17.56], [7.13, 4.28, 17.58], [3.62, 1.74, 17.76], [4.4, 6.22, 17.82], [1.47, 2.07, 17.82], [-0.69, 2.41, 17.88], [1.66, 8.15, 18.06], [2.24, 5.99, 18.08], [5.01, 4.15, 18.14], [7.52, 0.9, 19.37], [2.08, 3.39, 19.45], [-0.85, 4.9, 19.46], [0.96, 0.79, 19.52], [-1.66, 6.97, 19.62], [4.2, 2.83, 19.62], [0.43, 7.38, 19.72], [4.9, 7.04, 19.78], [5.43, 1.02, 19.78], [1.27, 5.32, 19.86], [5.17, 4.03, 21.09], [7.83, 2.04, 21.15], [1.27, 2.21, 21.17], [2.5, 6.37, 21.35], [4.4, 0.0, 21.41], [-1.47, 4.14, 21.41], [3.36, 1.92, 21.47], [4.59, 6.08, 21.65], [-1.97, 6.25, 21.67], [0.69, 4.26, 21.73], [4.59, 2.97, 22.96], [0.41, 7.29, 23.06], [0.98, 1.22, 23.03], [5.43, 0.92, 23.08], [7.52, 1.32, 23.19], [1.67, 5.46, 23.19], [4.9, 7.5, 23.31], [6.72, 3.4, 23.37], [3.79, 4.89, 23.33], [-1.67, 7.39, 23.45], [0.88, 4.12, 24.65], [3.62, 2.27, 24.75], [4.2, 0.14, 24.74], [6.53, 5.92, 24.92], [1.48, 2.08, 24.97], [4.39, 6.22, 24.98], [2.25, 6.55, 24.99], [-1.23, 4.03, 25.21], [8.14, 1.79, 25.21], [2.08, 0.03, 25.45], [1.72, 5.09, 26.53], [4.9, 7.38, 26.85], [5.11, 0.7, 26.55], [3.91, 4.86, 26.51], [4.27, 2.81, 26.8], [-1.71, 6.98, 26.81], [6.37, 3.19, 26.83], [1.92, 2.96, 26.97], [-0.35, 5.29, 26.81], [7.14, 1.1, 26.95], [2.77, 3.5, 46.94], [5.86, 2.06, 46.99], [4.44, 3.0, 46.17], [1.35, 4.82, 46.27], [2.14, 0.5, 45.8], [-0.26, 3.68, 45.65], [4.17, 2.16, 44.53], [2.21, 5.39, 44.42], [2.43, 1.11, 43.83], [-0.51, 3.12, 43.94], [0.59, 7.62, 43.6], [1.48, 2.89, 43.56], [0.07, 4.67, 42.75], [3.93, 4.13, 42.66], [2.09, 4.39, 42.37], [5.11, 2.36, 42.4], [-0.71, 2.11, 41.94], [3.26, 1.47, 41.76], [1.76, 3.71, 40.68], [5.71, 3.05, 40.49], [-0.08, 2.83, 40.05], [2.91, 0.77, 40.07], [1.07, 1.07, 39.78], [4.94, 0.52, 39.73], [3.51, 2.26, 38.85], [1.53, 5.86, 38.8], [5.54, 2.01, 38.51], [2.68, 4.1, 38.53], [-0.18, 8.02, 38.09], [0.83, 3.21, 37.91], [5.24, 1.32, 36.82], [3.32, 4.8, 36.63], [3.39, 0.44, 36.19], [0.52, 2.53, 36.21], [1.61, 6.96, 35.92], [2.55, 2.27, 35.87], [1.13, 4.01, 34.99], [5.0, 3.46, 34.94], [3.15, 3.76, 34.65], [6.15, 1.7, 34.67], [0.36, 1.48, 34.23], [4.3, 0.81, 34.05], [2.84, 3.04, 32.97], [6.8, 2.41, 32.76], [0.96, 2.16, 32.34], [3.95, 0.15, 32.35], [2.11, 0.39, 32.02], [0.14, 4.04, 32.07], [4.58, 1.62, 31.12], [2.6, 5.23, 31.14], [0.77, 5.5, 30.83], [3.73, 3.46, 30.88], [0.82, 7.37, 30.35], [1.86, 2.56, 30.34], [0.54, 4.64, 29.25], [4.18, 4.16, 28.96], [1.57, 8.18, 28.55], [1.55, 1.92, 28.64], [-0.29, 2.16, 28.19], [3.48, 1.63, 28.38], [5.7, 7.64, 46.94], [-0.0, 6.2, 46.99], [-1.42, 7.14, 46.17], [7.21, 0.68, 46.27], [5.07, 4.65, 45.8], [2.67, 7.82, 45.65], [-1.69, 6.3, 44.53], [8.07, 1.25, 44.42], [5.36, 5.25, 43.83], [2.42, 7.26, 43.94], [6.45, 3.48, 43.6], [4.41, 7.03, 43.56], [5.93, 0.53, 42.75], [1.0, -0.01, 42.66], [7.95, 0.25, 42.37], [-0.75, 6.51, 42.4], [2.22, 6.25, 41.94], [6.19, 5.61, 41.76], [4.69, 7.86, 40.68], [-0.16, 7.19, 40.49], [2.85, 6.97, 40.05], [5.84, 4.92, 40.07], [4.0, 5.21, 39.78], [-0.92, 4.66, 39.73], [6.45, 6.4, 38.85], [7.39, 1.71, 38.8], [-0.32, 6.15, 38.51], [5.61, 8.24, 38.53], [5.68, 3.88, 38.09], [3.76, 7.35, 37.91], [-0.63, 5.46, 36.82], [0.39, 0.66, 36.63], [6.32, 4.58, 36.19], [3.45, 6.67, 36.21], [7.47, 2.82, 35.92], [5.48, 6.42, 35.87], [4.06, 8.16, 34.99], [-0.86, 7.61, 34.94], [-2.71, 7.9, 34.65], [0.29, 5.85, 34.67], [3.29, 5.63, 34.23], [-1.56, 4.96, 34.05], [5.77, 7.24, 32.95], [0.94, 6.58, 32.79], [3.92, 6.37, 32.34], [6.92, 4.3, 32.35], [5.07, 4.6, 32.09], [3.06, 8.19, 32.0], [-1.29, 5.77, 31.11], [-0.33, 1.06, 31.03], [6.61, 1.4, 30.8], [-2.16, 7.57, 30.68], [6.72, 3.26, 30.36], [4.69, 6.76, 30.15], [6.34, 0.77, 29.07], [1.4, 0.01, 28.7], [-1.33, 4.04, 28.48], [4.36, 5.93, 28.49], [2.48, 6.39, 28.09], [6.28, 5.73, 28.29]], "largest_force_eV_per_A": 0.073}, "run_times": ["structure search with the learned potential PET-MAD and D3 (240 atoms): 954 s on 16 vCPUs (AMD EPYC).", "r²SCAN+rVV10 potentials and edges of a bulk crystal in our DFT code, 2 runs (12 to 40 atoms): 7 to 42 s each on 16 vCPUs (AMD EPYC, Intel Xeon).", "HSE06 band edges of a bulk crystal in our DFT code (40 atoms): 15 s on 60 vCPUs (AMD EPYC).", "HSE06 band edges of a bulk crystal in our DFT code (12 atoms): 10 s on 16 vCPUs (AMD EPYC).", "r²SCAN+rVV10 relaxation of a slab in our DFT code, 5 runs (120 to 240 atoms): 66 to 859 s each on 16 vCPUs (Intel Xeon).", "r²SCAN+rVV10 single point of a slab in our DFT code, 2 runs (240 atoms): 209 to 310 s each on 60 vCPUs (Intel Xeon).", "r²SCAN+rVV10 single point of a slab in our DFT code, 3 runs (120 atoms): 100 to 208 s each on 16 vCPUs (Intel Xeon)."]}